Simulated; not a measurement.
{"material": "Fm-3m NdTe(100) on Pnma Cd₂GeAs₄(001)", "family": "metals on semiconductors and insulators", "design": {"substrate": "Cd2GeAs4", "film": "NdTe", "fit": 1}, "method": "One abrupt interface between two stoichiometric slabs in vacuum, at 0 K, with the film strained to the substrate. Indices are on the axes of each space group's standard setting. Each crystal was relaxed beforehand in r²SCAN+rVV10 in VASP. The learned potential PET-MAD ranked its faces and endings, and with D3 chose the arrangement, and but for magnetic metals and some other magnets set the film's thinning and inner displacements and each slab's far face, which DFT holds as they are. r²SCAN+rVV10 in our DFT code (PAW, 480 eV, dipole correction) relaxed up to 6 Å on each side of the interface, and the same atoms of each slab alone, for up to three pairs of endings. The values are those of the pair with the highest work of separation less the cost of its two cuts, which is the potential's less what the bare slabs gain in DFT. Band edges are those of the unstrained bulk crystals in HSE06, plus any spin–orbit shift, lined up by the atoms' potentials in each slab's middle, and followed to the interface along any field there. The spin–orbit shifts of Cd₂GeAs₄ are from r²SCAN in VASP.", "check_against_measurements": {"summary": "The barriers were compared with published measurements on 249 pairs, whatever face was measured and with a pair's two barriers related by its measured gap, and were 0.45 eV off for electrons and 0.53 for holes (root mean square), with the largest misses on wide gaps. Their differences between two substrates under one metal beat predicting none, though for electrons only narrowly without the gaps of over 5 eV, but those between two metals on one substrate didn't: they were 0.44 eV off against 0.38, though 70% of those measured at 0.2 eV or more had the right sign. The works were compared with those of 62 pairs, mostly from liquid drops on ceramics or glass and then raised by 28% (the median by which the solid metals' calculated surface energies exceed their liquids' measured surface tensions), and were 0.76 J/m² too high on average, most of all on nitrides, SiC and diamond, and their differences were worse than predicting none (1.04 against 0.54 J/m²). The dipole is unchecked. Where two metals' barriers were calculated to differ by 0.65 eV or more, the measured difference was typically a third of that, so a ranking of metals is the calculation's, and may not hold in real contacts. The 25 electron barriers that were calculated at 0.6 eV or less, with 1.5 eV or more for holes, were 0.5 eV too low on average. About a fifth of the library was added after this comparison: most of its magnets, ordered alloys and semimetals, every crystal of over 24 atoms, and those with Pr, Nd or a noble gas. Eleven electron barriers with those metals, seven of them Cr's, were then 0.77 eV off, or 0.43 without Cr on BN, which was 2.2 eV too low. Three more were stopped unfinished.", "properties": {"electron barrier": {"bar": "missed, with an error in a change of substrate of 0.63 eV, against a bar of 0.40 and 1.31 for predicting no change", "least_change_taken_as_resolved": "0.65 eV"}, "hole barrier": {"bar": "missed, with an error in a change of substrate of 0.80 eV, against a bar of 0.40 and 1.71 for predicting no change", "least_change_taken_as_resolved": "0.8 eV"}}, "failed": {"a barrier's change between two metals on one substrate": "an error of 0.44 eV, against a bar of 0.40 and 0.38 for predicting no change", "work of separation": "an error in a change of 1.04 J/m², against a bar of 0.45 and 0.54 for predicting no change"}}, "known_limit": "Against measurements of liquid metals on crystals with a gap, this method's works of separation did worse than predicting no change. They are those of ideal, clean faces, and can be many times the measured ones, above all on diamond, SiC and nitrides.", "warnings": ["The 4f electrons of Nd are held in the core, as for a trivalent atom, by pslibrary's PAW files with an added f projector that was set by agreement with VASP.", "Only those faces of Cd₂GeAs₄ that have small cells were tried, so it may have one of lower energy.", "Nothing tests how far the two crystals would react in time, or whether this interface could be grown. Other faces, endings or oxygen contents can give very different values."], "caution": "Some of these results are doubtful; see the notes after them.", "substrate": {"formula": "Cd2GeAs4", "space_group": "Pnma", "lattice_lengths_A": [7.23, 7.416, 12.73], "face": "(001)", "cells_in_the_ending": 1, "outer_planes_before_relaxing": "As₂, Cd₂ at 0.6 Å, GeAs at 1.2 Å, As at 1.7 Å", "on_the_relaxed_bare_face": "each element's outermost atom lies at a depth of 0.0 Å for As, 1.2 Å for Cd and 1.3 Å for Ge", "hse06_gap_eV": 0.73, "r2scan_rvv10_gap_without_spin_orbit_coupling_eV": 0.57, "spin_orbit_coupling_included": true, "bare_ionisation_energy_eV": 4.81, "bare_electron_affinity_eV": 4.08}, "film": {"formula": "NdTe", "space_group": "Fm-3m", "lattice_lengths_A": [6.339, 6.339, 6.339], "face": "(100)", "cells_in_the_ending": 1, "outer_planes_before_relaxing": "NdTe, NdTe at 3.2 Å", "on_the_relaxed_bare_face": "each element's outermost atom lies at a depth of 0.0 Å for Te and 0.4 Å for Nd", "note": "The lattice lengths are the unstrained crystal's, and the bare levels the strained film's.", "bare_work_function_eV": 2.9}, "fit": "5 cells of NdTe(100) on 2 of Cd₂GeAs₄(001), with [031] along [110], in 107.2 Å² and 152 atoms; the film is strained by +4.7% and +2.0% in the plane and −0.7% along its normal", "values": {"electron_barrier_eV": 0.4, "hole_barrier_eV": 0.34, "work_of_separation_J_per_m2": 0.84, "shortest_distance_across_A": 2.92, "interface_dipole_eV": -1.58}, "standard_errors": {}, "definitions": {"electron_barrier_eV": "The substrate's conduction edge less the Fermi level.", "hole_barrier_eV": "The Fermi level less the substrate's valence edge.", "work_of_separation_J_per_m2": "The energy to part the interface into two relaxed slabs, with the film still strained.", "shortest_distance_across_A": "The shortest distance between an atom of the substrate and one of the film.", "interface_dipole_eV": "How far joining raises the film's levels against the substrate's, from where a common vacuum level puts them."}, "search": ["the learned potential PET-MAD, with D3's dispersion, relaxed 32 placings, and has a work of separation of 0.93 J/m² for this one", "Cd₂GeAs₄ ends, before relaxing and in one cell of its face, in As₂, Cd₂ at 0.6 Å, GeAs at 1.2 Å, As at 1.7 Å", "NdTe ends, before relaxing and in one cell of its face, in NdTe, NdTe at 3.2 Å", "the potential has no spin, and was given La in place of Nd"], "other_endings": [], "bonding": "shortest distance across 2.92 Å (Nd–As, the film's atom first); contacts within 1.17 times their covalent radii and 0.7 Å of both atoms' shortest: Nd–As 7.5 per nm² at 2.92–3.50 Å, Nd–Cd 5.6 per nm² at 3.15–3.55 Å", "structure": {"cell_A": [[7.23, 7.416, 0.0], [-7.23, 7.416, 0.0], [0.0, 0.0, 50.4]], "symbols": "As As Cd Cd Ge As As As As Ge Cd Cd As As As As Cd Cd Ge As As As As Ge Cd Cd As As As As Cd Cd Ge As As As As Ge Cd Cd As As As As Cd Cd Ge As As As As Ge Cd Cd As As As As Cd Cd Ge As As As As Ge Cd Cd As As As As Cd Cd Ge As As As As Ge Cd Cd As As As As Cd Cd Ge As As As As Ge Cd Cd As As As As Cd Cd Ge As As As As Ge Cd Cd As As Nd Te Nd Te Nd Te Nd Te Nd Te Nd Te Nd Te Nd Te Nd Te Nd Te Nd Te Nd Te Nd Te Nd Te Nd Te Nd Te Nd Te Nd Te Nd Te Nd Te", "substrate_atoms": 112, "positions_from_the_learned_potential_A": [[0.28, 3.78, 7.11], [0.27, 7.35, 7.11], [2.63, 7.42, 8.25], [2.63, 3.7, 8.26], [-0.47, 9.27, 8.42], [-0.75, 12.98, 8.46], [-2.85, 9.27, 8.99], [2.92, 5.56, 10.16], [0.81, 1.85, 10.54], [0.54, 5.56, 10.57], [-2.92, 7.63, 11.19], [-2.92, 10.92, 11.19], [-0.33, 11.04, 11.76], [-0.33, 7.5, 11.76], [3.29, 3.61, 13.64], [-3.94, 7.51, 13.64], [-6.56, 7.61, 14.22], [0.67, 3.52, 14.22], [4.19, 5.56, 14.82], [-2.79, 9.27, 14.89], [-0.68, 12.98, 15.36], [0.68, 1.85, 16.38], [2.79, 5.56, 16.85], [-4.19, 9.27, 16.92], [6.56, 7.23, 17.53], [-0.67, 11.31, 17.53], [-3.29, 11.22, 18.1], [3.94, 7.32, 18.1], [0.33, 3.81, 20.01], [0.33, 7.32, 20.01], [2.95, 7.23, 20.58], [2.95, 3.9, 20.58], [-0.58, 9.27, 21.18], [-0.83, 12.98, 21.26], [-2.94, 9.27, 21.72], [2.94, 5.56, 22.75], [0.83, 1.85, 23.22], [0.58, 5.56, 23.29], [-2.95, 7.61, 23.89], [-2.95, 10.93, 23.89], [-0.33, 11.03, 24.46], [-0.33, 7.51, 24.46], [3.24, 3.48, 26.31], [-4.04, 7.41, 26.36], [-6.65, 7.7, 26.98], [0.62, 3.44, 26.99], [4.21, 5.44, 27.39], [-2.81, 9.15, 27.54], [-0.68, 13.02, 27.92], [0.63, 2.0, 29.48], [2.99, 5.13, 29.52], [-4.15, 9.15, 29.58], [6.51, 7.16, 30.29], [-0.12, 11.77, 30.39], [-2.79, 10.92, 30.71], [3.54, 7.03, 30.88], [0.28, 11.2, 7.11], [-6.96, 7.35, 7.11], [-4.6, 7.42, 8.25], [2.63, 11.12, 8.26], [-0.47, 1.86, 8.42], [-0.75, 5.56, 8.46], [4.38, 9.27, 8.99], [-4.31, 5.56, 10.16], [0.81, 9.27, 10.54], [0.54, 12.98, 10.57], [4.31, 7.63, 11.19], [-2.92, 3.51, 11.19], [-0.33, 3.62, 11.76], [6.9, 7.5, 11.76], [3.29, 11.03, 13.64], [3.29, 7.51, 13.64], [0.67, 7.61, 14.22], [0.67, 10.93, 14.22], [-3.04, 5.56, 14.82], [4.44, 9.27, 14.89], [-0.68, 5.56, 15.36], [0.68, 9.27, 16.38], [-4.44, 5.56, 16.85], [3.04, 9.27, 16.92], [-0.67, 7.23, 17.53], [-0.67, 3.9, 17.53], [-3.29, 3.81, 18.1], [-3.29, 7.32, 18.1], [0.33, 11.22, 20.01], [-6.91, 7.32, 20.01], [-4.28, 7.23, 20.58], [2.95, 11.31, 20.58], [-0.58, 1.85, 21.18], [-0.83, 5.56, 21.26], [4.29, 9.27, 21.72], [-4.29, 5.56, 22.75], [0.83, 9.27, 23.22], [0.58, 12.98, 23.29], [4.28, 7.61, 23.89], [-2.95, 3.52, 23.89], [-0.33, 3.61, 24.46], [6.91, 7.51, 24.46], [3.3, 10.9, 26.38], [3.21, 7.41, 26.34], [0.62, 7.73, 26.95], [0.69, 10.97, 26.93], [-3.02, 5.47, 27.45], [4.5, 9.08, 27.53], [-0.66, 5.6, 27.83], [0.74, 9.41, 29.24], [-4.25, 5.27, 29.62], [3.13, 9.09, 29.56], [-0.67, 7.31, 30.07], [0.31, 4.71, 30.29], [-3.0, 3.47, 30.79], [-3.26, 7.2, 30.72], [2.41, 4.29, 42.9], [0.97, 7.26, 43.29], [0.96, 7.27, 39.97], [2.41, 4.31, 39.83], [2.4, 4.29, 36.75], [0.98, 7.26, 36.58], [1.11, 7.16, 32.97], [2.25, 4.25, 33.62], [-0.48, 10.22, 42.9], [5.31, 5.77, 43.29], [5.3, 5.79, 39.97], [-0.48, 10.24, 39.83], [-0.47, 10.22, 36.72], [5.3, 5.76, 36.55], [5.24, 5.65, 33.0], [-0.37, 10.1, 33.53], [-6.26, 7.26, 42.9], [-0.48, 2.81, 43.29], [-0.49, 2.82, 39.97], [-6.27, 7.27, 39.83], [-6.29, 7.28, 36.71], [-0.49, 2.81, 36.59], [-0.61, 2.81, 32.73], [-6.32, 7.36, 33.51], [-1.93, 5.77, 42.9], [-3.37, 8.74, 43.29], [-3.38, 8.76, 39.97], [-1.93, 5.79, 39.83], [-1.92, 5.77, 36.74], [-3.37, 8.75, 36.58], [-3.38, 8.87, 33.13], [-1.86, 5.77, 33.63], [3.86, 8.74, 42.9], [2.41, 11.71, 43.29], [2.4, 11.72, 39.97], [3.85, 8.76, 39.83], [3.86, 8.76, 36.76], [2.4, 11.74, 36.55], [2.4, 11.86, 32.96], [3.86, 8.82, 33.66]], "relaxed_positions_A": [[0.28, 3.78, 7.11], [0.27, 7.35, 7.11], [2.63, 7.42, 8.25], [2.63, 3.7, 8.26], [-0.47, 9.27, 8.42], [-0.75, 12.98, 8.46], [-2.85, 9.27, 8.99], [2.92, 5.56, 10.16], [0.81, 1.85, 10.54], [0.54, 5.56, 10.57], [-2.92, 7.63, 11.19], [-2.92, 10.92, 11.19], [-0.33, 11.04, 11.76], [-0.33, 7.5, 11.76], [3.29, 3.61, 13.64], [-3.94, 7.51, 13.64], [-6.56, 7.61, 14.22], [0.67, 3.52, 14.22], [4.19, 5.56, 14.82], [-2.79, 9.27, 14.89], [-0.68, 12.98, 15.36], [0.68, 1.85, 16.38], [2.79, 5.56, 16.85], [-4.19, 9.27, 16.92], [6.56, 7.23, 17.53], [-0.67, 11.31, 17.53], [-3.29, 11.22, 18.1], [3.94, 7.32, 18.1], [0.33, 3.81, 20.01], [0.33, 7.32, 20.01], [2.95, 7.23, 20.58], [2.95, 3.9, 20.58], [-0.58, 9.27, 21.18], [-0.83, 12.98, 21.26], [-2.94, 9.27, 21.72], [2.94, 5.56, 22.75], [0.83, 1.85, 23.22], [0.58, 5.56, 23.29], [-2.95, 7.61, 23.89], [-2.95, 10.93, 23.89], [-0.33, 11.03, 24.46], [-0.33, 7.51, 24.46], [3.26, 3.53, 26.32], [-4.03, 7.42, 26.37], [-6.64, 7.69, 27.01], [0.63, 3.46, 27.01], [4.24, 5.47, 27.47], [-2.77, 9.18, 27.48], [-0.66, 13.06, 28.05], [0.72, 2.0, 29.42], [2.95, 5.14, 29.54], [-4.07, 9.18, 29.56], [6.45, 7.29, 30.43], [-0.01, 11.82, 30.51], [-2.77, 10.97, 30.68], [3.29, 7.02, 31.01], [0.28, 11.2, 7.11], [-6.96, 7.35, 7.11], [-4.6, 7.42, 8.25], [2.63, 11.12, 8.26], [-0.47, 1.86, 8.42], [-0.75, 5.56, 8.46], [4.38, 9.27, 8.99], [-4.31, 5.56, 10.16], [0.81, 9.27, 10.54], [0.54, 12.98, 10.57], [4.31, 7.63, 11.19], [-2.92, 3.51, 11.19], [-0.33, 3.62, 11.76], [6.9, 7.5, 11.76], [3.29, 11.03, 13.64], [3.29, 7.51, 13.64], [0.67, 7.61, 14.22], [0.67, 10.93, 14.22], [-3.04, 5.56, 14.82], [4.44, 9.27, 14.89], [-0.68, 5.56, 15.36], [0.68, 9.27, 16.38], [-4.44, 5.56, 16.85], [3.04, 9.27, 16.92], [-0.67, 7.23, 17.53], [-0.67, 3.9, 17.53], [-3.29, 3.81, 18.1], [-3.29, 7.32, 18.1], [0.33, 11.22, 20.01], [-6.91, 7.32, 20.01], [-4.28, 7.23, 20.58], [2.95, 11.31, 20.58], [-0.58, 1.85, 21.18], [-0.83, 5.56, 21.26], [4.29, 9.27, 21.72], [-4.29, 5.56, 22.75], [0.83, 9.27, 23.22], [0.58, 12.98, 23.29], [4.28, 7.61, 23.89], [-2.95, 3.52, 23.89], [-0.33, 3.61, 24.46], [6.91, 7.51, 24.46], [3.3, 10.91, 26.4], [3.25, 7.43, 26.37], [0.64, 7.81, 26.95], [0.66, 10.99, 26.96], [-3.0, 5.48, 27.49], [4.5, 9.12, 27.59], [-0.64, 5.65, 27.82], [0.73, 9.45, 29.25], [-4.22, 5.34, 29.67], [3.1, 9.09, 29.65], [-0.61, 7.3, 30.07], [0.26, 4.66, 30.28], [-3.12, 3.51, 30.92], [-3.19, 7.26, 30.74], [2.41, 4.21, 42.8], [0.97, 7.17, 43.2], [0.96, 7.19, 39.87], [2.41, 4.22, 39.74], [2.38, 4.26, 36.67], [0.96, 7.22, 36.56], [1.07, 7.03, 33.04], [2.23, 4.16, 33.58], [-0.48, 10.14, 42.8], [5.31, 5.69, 43.2], [5.3, 5.7, 39.87], [-0.48, 10.15, 39.74], [-0.48, 10.18, 36.64], [5.29, 5.73, 36.5], [5.28, 5.69, 32.94], [-0.41, 10.02, 33.51], [-6.26, 7.17, 42.8], [-0.48, 2.72, 43.2], [-0.49, 2.74, 39.87], [-6.27, 7.19, 39.74], [-6.31, 7.26, 36.63], [-0.5, 2.77, 36.59], [-0.59, 2.69, 32.59], [-6.25, 7.31, 33.49], [-1.92, 5.69, 42.8], [-3.37, 8.65, 43.2], [-3.38, 8.67, 39.87], [-1.93, 5.7, 39.74], [-1.92, 5.73, 36.67], [-3.38, 8.71, 36.56], [-3.37, 8.84, 33.2], [-1.9, 5.68, 33.62], [3.86, 8.66, 42.8], [2.42, 11.62, 43.2], [2.41, 11.64, 39.87], [3.86, 8.67, 39.74], [3.85, 8.71, 36.7], [2.39, 11.69, 36.55], [2.34, 11.74, 33.15], [3.86, 8.79, 33.67]], "largest_force_eV_per_A": 0.071}, "notes_on_the_results": {"warnings": ["The joined cell has rearranged, moving an atom of Cd in Cd₂GeAs₄ by 1.2 Å, and another search could end elsewhere.", "The comparison with measurements had no search of the whole zone, and took every spin–orbit shift from r²SCAN, so it doesn't test how the edges of Cd₂GeAs₄ are found here."]}, "run_times": ["structure search with the learned potential PET-MAD and D3 (152 atoms): 218 s on 16 vCPUs (AMD EPYC).", "r²SCAN+rVV10 potentials and edges of a bulk crystal in our DFT code (28 atoms): 20 s on 16 vCPUs (AMD EPYC).", "HSE06 band edges of a bulk crystal in our DFT code (28 atoms): 53 s on 60 vCPUs (AMD EPYC).", "r²SCAN+rVV10 relaxation of a slab in our DFT code, 3 runs (40 to 152 atoms): 48 to 545 s each on 16 vCPUs (AMD EPYC).", "r²SCAN+rVV10 single point of a slab in our DFT code (152 atoms): 422 s on 60 vCPUs (Intel Xeon).", "r²SCAN+rVV10 single point of a slab in our DFT code, 2 runs (40 to 112 atoms): 51 to 449 s each on 16 vCPUs (AMD EPYC).", "HSE06 band edges of Cd₂GeAs₄, at listed points and over the zone, in our DFT code (28 atoms): 30 s on 16 vCPUs (AMD EPYC)."]}